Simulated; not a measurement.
{"series": "Reactions of GaH2(CH3) in the gas: exchange at Ga–CH3", "what_changes": "the other molecule", "about": "These values are gathered from the members' own records, and the series may have further members that aren't given here. A pair of members is compared in the methods that have both. The methods disagree on it if two put it in opposite orders, each by more than any stated margin, and it's otherwise too close to tell if one is within that margin. Signs are counted likewise. A percentage is null where the mean size is within the margin. Agreement between methods doesn't show that they're right.", "quantities": [{"quantity": "the reaction's enthalpy at 298 K, in kJ/mol", "methods_and_checks": ["Single points in def2-TZVPD in PySCF, on ωB97X-D3(BJ) structures (or in a few cases ωB97X-V's) that the learned potential OrbMol-v2 proposed, with harmonic thermal terms. Each is one reaction of free molecules in the gas, which was listed by rule, and the pair may react faster in another way. Against measurements on small molecules, ωB97M-V missed three of our five marks. Its reaction enthalpies are off by 7 kJ/mol on average (8%) in 27 cases with no transition metal, which passed, and by 20 (24%) in 14 with one, which missed. Its 16 rates of abstraction are off threefold on average, which passed. Its 12 other rates are off twentyfold, and their changes between like cases by 106%, which missed. The worst are its only two of transition metals: Ti(NMe2)4 with NH3 is ten million times too slow, for no known reason, and Fe(CO)4 with H2, which changes spin, 20,000 times too fast. Its 20 activation energies are off by 7 kJ/mol (42%), which missed. In that order CCSD(T), which lacks that Ti case, is off by 6%, 16%, elevenfold, eightfold and 21%. Four more cases have no calculated rate. Nearly all the rates are of silanes and germanes, and none is of Mo, W, Ru, Rh or Ir, nor of an exchange between centres, a silylation, an addition to an oxo or a transfer of O."], "members": [{"member": "GaH2(CH3) + AlH3 → GaH3 + AlH2(CH3)", "note": "Its own record has doubts.", "ωB97M-V": -12.5, "PW6B95-D3(BJ)": -11.5, "PBE0-D3(BJ)": -12.0, "r²SCAN-D4": -13.4}, {"member": "GaH2(CH3) + BH3 → GaH3 + BH2CH3", "note": "Its own record has doubts.", "ωB97M-V": -24.2, "PW6B95-D3(BJ)": -24.3, "PBE0-D3(BJ)": -26.1, "r²SCAN-D4": -26.0}, {"member": "GaH2(CH3) + H2 → GaH3 + CH4", "ωB97M-V": -25.4, "PW6B95-D3(BJ)": -25.8, "PBE0-D3(BJ)": -25.3, "r²SCAN-D4": -22.8}, {"member": "GaH2(CH3) + SiH4 → GaH3 + SiH3CH3", "ωB97M-V": -8.7, "PW6B95-D3(BJ)": -7.2, "PBE0-D3(BJ)": -8.5, "r²SCAN-D4": -7.9}], "agreement": {"margin": 4.0, "all methods": {"on_each_member's_sign": {"agree": 4, "disagree": 0}, "on_each_pair's_order": {"agree": 4, "disagree": 0, "too_close_to_tell": 2}}, "PW6B95-D3(BJ) against ωB97M-V": {"on_each_member's_sign": {"agree": 4, "disagree": 0}, "on_each_pair's_order": {"agree": 4, "disagree": 0, "too_close_to_tell": 2}, "mean_difference": 0.5, "mean_absolute_difference_as_percent_of_the_mean_size": 4.2, "mean_absolute_difference_in_changes_between_members_as_percent_of_their_mean_size": 11.0}, "PBE0-D3(BJ) against ωB97M-V": {"on_each_member's_sign": {"agree": 4, "disagree": 0}, "on_each_pair's_order": {"agree": 4, "disagree": 0, "too_close_to_tell": 2}, "mean_difference": -0.275, "mean_absolute_difference_as_percent_of_the_mean_size": 3.8, "mean_absolute_difference_in_changes_between_members_as_percent_of_their_mean_size": 11.8}, "r²SCAN-D4 against ωB97M-V": {"on_each_member's_sign": {"agree": 4, "disagree": 0}, "on_each_pair's_order": {"agree": 4, "disagree": 0, "too_close_to_tell": 2}, "mean_difference": 0.175, "mean_absolute_difference_as_percent_of_the_mean_size": 8.6, "mean_absolute_difference_in_changes_between_members_as_percent_of_their_mean_size": 24.1}}}, {"quantity": "the enthalpy of the fastest path's highest saddle over the free reactants at 298 K, in kJ/mol", "methods_and_checks": ["Single points in def2-TZVPD in PySCF, on ωB97X-D3(BJ) structures (or in a few cases ωB97X-V's) that the learned potential OrbMol-v2 proposed, with harmonic thermal terms. Each is one reaction of free molecules in the gas, which was listed by rule, and the pair may react faster in another way. Against measurements on small molecules, ωB97M-V missed three of our five marks. Its reaction enthalpies are off by 7 kJ/mol on average (8%) in 27 cases with no transition metal, which passed, and by 20 (24%) in 14 with one, which missed. Its 16 rates of abstraction are off threefold on average, which passed. Its 12 other rates are off twentyfold, and their changes between like cases by 106%, which missed. The worst are its only two of transition metals: Ti(NMe2)4 with NH3 is ten million times too slow, for no known reason, and Fe(CO)4 with H2, which changes spin, 20,000 times too fast. Its 20 activation energies are off by 7 kJ/mol (42%), which missed. In that order CCSD(T), which lacks that Ti case, is off by 6%, 16%, elevenfold, eightfold and 21%. Four more cases have no calculated rate. Nearly all the rates are of silanes and germanes, and none is of Mo, W, Ru, Rh or Ir, nor of an exchange between centres, a silylation, an addition to an oxo or a transfer of O."], "members": [{"member": "GaH2(CH3) + AlH3 → GaH3 + AlH2(CH3)", "note": "Its own record has doubts.", "ωB97M-V": -42.1, "PW6B95-D3(BJ)": -48.7, "PBE0-D3(BJ)": -52.3, "r²SCAN-D4": -57.1}, {"member": "GaH2(CH3) + H2 → GaH3 + CH4", "ωB97M-V": 132.6, "PW6B95-D3(BJ)": 128.5, "PBE0-D3(BJ)": 114.7, "r²SCAN-D4": 109.3}, {"member": "GaH2(CH3) + SiH4 → GaH3 + SiH3CH3", "ωB97M-V": 111.8, "PW6B95-D3(BJ)": 104.8, "PBE0-D3(BJ)": 97.3, "r²SCAN-D4": 94.2}], "agreement": {"margin": 4.0, "all methods": {"on_each_member's_sign": {"agree": 3, "disagree": 0}, "on_each_pair's_order": {"agree": 3, "disagree": 0}}, "PW6B95-D3(BJ) against ωB97M-V": {"on_each_member's_sign": {"agree": 3, "disagree": 0}, "on_each_pair's_order": {"agree": 3, "disagree": 0}, "mean_difference": -5.9, "mean_absolute_difference_as_percent_of_the_mean_size": 6.2, "mean_absolute_difference_in_changes_between_members_as_percent_of_their_mean_size": 1.7}, "PBE0-D3(BJ) against ωB97M-V": {"on_each_member's_sign": {"agree": 3, "disagree": 0}, "on_each_pair's_order": {"agree": 3, "disagree": 0}, "mean_difference": -14.2, "mean_absolute_difference_as_percent_of_the_mean_size": 14.9, "mean_absolute_difference_in_changes_between_members_as_percent_of_their_mean_size": 4.4}, "r²SCAN-D4 against ωB97M-V": {"on_each_member's_sign": {"agree": 3, "disagree": 0}, "on_each_pair's_order": {"agree": 3, "disagree": 0}, "mean_difference": -18.6, "mean_absolute_difference_as_percent_of_the_mean_size": 19.5, "mean_absolute_difference_in_changes_between_members_as_percent_of_their_mean_size": 4.8}}}]}